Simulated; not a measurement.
{"material": "I4₁md TaP(001) on P2₁/c Ba₃As₁₄(010)", "family": "metals on semiconductors and insulators", "design": {"substrate": "Ba3As14", "film": "TaP", "fit": 1}, "method": "One abrupt interface between two stoichiometric slabs in vacuum, at 0 K, with the film strained to the substrate. The bulk runs that line the slabs up are on that build too, but HSE06's edges are from an earlier one, and keep the places that they have there against the middle of r²SCAN+rVV10's gap. Indices are on the axes of each space group's standard setting. Each crystal was relaxed beforehand in r²SCAN+rVV10 in VASP. The learned potential PET-MAD ranked its faces and endings, and with D3 chose the arrangement, and but for magnetic metals and some other magnets set the film's thinning and inner displacements and each slab's far face, which DFT holds as they are. On earlier builds of our DFT code (PAW, 480 eV, dipole correction), r²SCAN+rVV10 first relaxed up to 6 Å on each side of the interface, and the same atoms of each slab alone, for up to three pairs of endings. The reported pair is the one that then had the highest work of separation less the cost of its two cuts, which is the potential's less what the bare slabs gain in DFT. The (001) of TaP is cut with its metal outermost. Wherever its bare slab's outer plane isn't yet wholly of P, the method starts that slab again with its outer bilayer slid and turned over, so that each Ta lies over an atom of P in the next bilayer, and each P over one of Ta. The film is then joined to the substrate again. PET-MAD, with D3, tries 48 placings of the two relaxed slabs as rigid bodies, and r²SCAN+rVV10 relaxes the best. That cell ends 0.60 J/m² above the first, so the first is reported. In the reported joined cell, TaP's outer plane is still wholly of Ta. The other bare slab is the search's own, and may not be its lowest. Band edges are those of the unstrained bulk crystals in HSE06, plus any spin–orbit shift, lined up by the atoms' potentials in each slab's middle, and followed to the interface along any field there. The spin–orbit shifts of Ba₃As₁₄ are from r²SCAN in VASP.", "check_against_measurements": {"summary": "The barriers were compared with published measurements on 249 pairs, whatever face was measured and with a pair's two barriers related by its measured gap, and were 0.45 eV off for electrons and 0.53 for holes (root mean square), with the largest misses on wide gaps. Their differences between two substrates under one metal beat predicting none, though for electrons only narrowly without the gaps of over 5 eV, but those between two metals on one substrate didn't: they were 0.44 eV off against 0.38, though 70% of those measured at 0.2 eV or more had the right sign. The works were compared with those of 62 pairs, mostly from liquid drops on ceramics or glass and then raised by 28% (the median by which the solid metals' calculated surface energies exceed their liquids' measured surface tensions), and were 0.76 J/m² too high on average, most of all on nitrides, SiC and diamond, and their differences were worse than predicting none (1.04 against 0.54 J/m²). The dipole is unchecked. Where two metals' barriers were calculated to differ by 0.65 eV or more, the measured difference was typically a third of that, so a ranking of metals is the calculation's, and may not hold in real contacts. The 25 electron barriers that were calculated at 0.6 eV or less, with 1.5 eV or more for holes, were 0.5 eV too low on average. About a fifth of the library was added after this comparison: most of its magnets, ordered alloys and semimetals, every crystal of over 24 atoms, and those with Pr, Nd or a noble gas. Eleven electron barriers with those metals, seven of them Cr's, were then 0.77 eV off, or 0.43 without Cr on BN, which was 2.2 eV too low. Three more were stopped unfinished.", "properties": {"electron barrier": {"bar": "missed, with an error in a change of substrate of 0.63 eV, against a bar of 0.40 and 1.31 for predicting no change", "least_change_taken_as_resolved": "0.65 eV"}, "hole barrier": {"bar": "missed, with an error in a change of substrate of 0.80 eV, against a bar of 0.40 and 1.71 for predicting no change", "least_change_taken_as_resolved": "0.8 eV"}}, "failed": {"a barrier's change between two metals on one substrate": "an error of 0.44 eV, against a bar of 0.40 and 0.38 for predicting no change", "work of separation": "an error in a change of 1.04 J/m², against a bar of 0.45 and 0.54 for predicting no change"}}, "known_limit": "Against measurements of liquid metals on crystals with a gap, this method's works of separation did worse than predicting no change. They are those of ideal, clean faces, and can be many times the measured ones, above all on diamond, SiC and nitrides.", "warnings": ["Only those faces of Ba₃As₁₄ that have small cells were tried, so it may have one of lower energy.", "Nothing tests how far the two crystals would react in time, or whether this interface could be grown. Other faces, endings or oxygen contents can give very different values."], "caution": "Some of these results are doubtful; see the notes after them.", "substrate": {"formula": "Ba3As14", "space_group": "P2_1/c", "lattice_lengths_A": [6.878, 13.681, 12.175], "face": "(010)", "cells_in_the_ending": 1, "outer_planes_before_relaxing": "As, As at 0.8 Å, As at 1.3 Å, BaAs at 1.8 Å (the cut goes through a plane of As₂, and leaves it partly filled, with As)", "on_the_relaxed_bare_face": "each element's outermost atom lies at a depth of 0.0 Å for As and 2.1 Å for Ba", "hse06_gap_eV": 1.72, "r2scan_rvv10_gap_without_spin_orbit_coupling_eV": 1.4, "spin_orbit_coupling_included": true, "bare_ionisation_energy_eV": 5.52, "bare_electron_affinity_eV": 3.81}, "film": {"formula": "TaP", "space_group": "I4_1md", "lattice_lengths_A": [3.318, 3.318, 11.35], "face": "(001)", "cells_in_the_ending": 1, "outer_planes_before_relaxing": "Ta, P at 0.9 Å, Ta at 2.8 Å", "on_the_relaxed_bare_face": "each element's outermost atom lies at a depth of 0.0 Å for P and 0.9 Å for Ta", "note": "The lattice lengths are the unstrained crystal's, and the bare levels the strained film's.", "bare_work_function_eV": 4.46}, "fit": "6 cells of TaP(001) on 1 of Ba₃As₁₄(010), with [010] along [100], in 69.2 Å² and 128 atoms; the film is strained by +3.7% and +1.1% in the plane and −1.8% along its normal", "values": {"electron_barrier_eV": 1.26, "hole_barrier_eV": 0.46, "work_of_separation_J_per_m2": 1.3, "shortest_distance_across_A": 2.56, "interface_dipole_eV": -0.61}, "standard_errors": {}, "definitions": {"electron_barrier_eV": "The substrate's conduction edge less the Fermi level.", "hole_barrier_eV": "The Fermi level less the substrate's valence edge.", "work_of_separation_J_per_m2": "The energy to part the interface into two relaxed slabs, with the film still strained.", "shortest_distance_across_A": "The shortest distance between an atom of the substrate and one of the film.", "interface_dipole_eV": "How far joining raises the film's levels against the substrate's, from where a common vacuum level puts them."}, "search": ["the learned potential PET-MAD, with D3's dispersion, relaxed 32 placings, and has a work of separation of 2.93 J/m² for this one, against its own bare slabs", "Ba₃As₁₄ ends, before relaxing and in one cell of its face, in As, As at 0.8 Å, As at 1.3 Å, BaAs at 1.8 Å (the cut goes through a plane of As₂, and leaves it partly filled, with As)", "TaP ends, before relaxing and in one cell of its face, in Ta, P at 0.9 Å, Ta at 2.8 Å"], "other_endings": [], "bonding": "shortest distance across 2.56 Å (Ta–As, the film's atom first); contacts within 1.17 times their covalent radii and 0.7 Å of both atoms' shortest: Ta–As 20.2 per nm² at 2.56–2.93 Å, P–Ba 1.4 per nm² at 3.74 Å", "structure": {"cell_A": [[6.878, 0.0, 0.0], [-0.032, 10.067, 0.0], [0.0, 0.0, 56.0]], "symbols": "As As As Ba As As As As Ba As As As As Ba As As As As As As Ba As As As As Ba As As As As Ba As As As As As As Ba As As As As Ba As As As As Ba As As As As As As Ba As As As As Ba As As As As Ba As As As P Ta P Ta P Ta P Ta P Ta P Ta P Ta P Ta P Ta P Ta P Ta P Ta P Ta P Ta P Ta P Ta P Ta P Ta P Ta P Ta P Ta P Ta P Ta P Ta P Ta P Ta P Ta P Ta P Ta P Ta", "substrate_atoms": 68, "positions_from_the_learned_potential_A": [[1.08, 8.62, 7.38], [2.75, 7.13, 8.32], [1.45, 5.11, 8.75], [1.79, 0.87, 9.53], [6.26, 8.39, 9.0], [6.52, 6.11, 9.92], [2.9, 8.13, 10.57], [6.08, 1.9, 11.27], [3.47, 5.04, 11.4], [0.6, 8.01, 11.22], [3.86, 1.78, 12.11], [0.4, 3.76, 12.4], [0.67, 1.39, 13.25], [4.74, 8.78, 13.43], [5.68, 4.77, 13.85], [4.28, 2.82, 14.29], [2.55, 6.35, 14.33], [6.0, 1.32, 15.1], [0.82, 7.85, 15.14], [2.22, 9.81, 15.58], [1.32, 3.75, 16.0], [4.09, 6.43, 16.18], [3.8, 8.79, 17.06], [0.43, 6.8, 17.32], [4.18, 3.16, 18.09], [0.0, 0.0, 18.13], [2.67, 6.9, 18.18], [6.42, 3.27, 18.95], [3.05, 1.28, 19.21], [2.75, 3.64, 20.09], [5.53, 6.32, 20.27], [4.63, 0.26, 20.69], [6.02, 2.22, 21.13], [0.84, 8.75, 21.17], [4.3, 3.71, 21.94], [2.57, 7.25, 21.98], [1.17, 5.29, 22.42], [2.1, 1.28, 22.84], [6.18, 8.67, 23.02], [6.47, 6.31, 23.9], [2.96, 8.3, 24.16], [6.12, 1.87, 24.93], [3.42, 5.03, 24.98], [0.73, 8.2, 25.02], [3.88, 1.77, 25.79], [0.37, 3.76, 26.05], [0.67, 1.39, 26.93], [4.74, 8.78, 27.11], [5.68, 4.77, 27.53], [4.28, 2.82, 27.97], [2.55, 6.35, 28.01], [6.0, 1.32, 28.78], [0.82, 7.85, 28.83], [2.22, 9.81, 29.26], [1.27, 3.77, 29.67], [4.09, 6.42, 29.83], [3.84, 8.79, 30.71], [0.37, 6.85, 30.97], [4.6, 2.27, 32.55], [0.34, 9.95, 32.18], [2.6, 6.91, 31.75], [6.84, 3.14, 32.75], [5.54, 8.67, 34.62], [4.17, 2.14, 35.0], [4.69, 5.46, 33.7], [0.69, 7.1, 34.56], [2.63, 8.76, 34.57], [0.64, 2.37, 35.0], [0.71, 5.41, 48.62], [5.87, 7.09, 47.78], [5.87, 5.42, 45.83], [0.7, 7.09, 44.89], [5.86, 7.1, 43.04], [0.71, 5.43, 42.14], [0.7, 7.09, 40.22], [5.84, 5.41, 39.32], [0.71, 5.36, 37.41], [2.44, 3.57, 36.66], [0.72, 2.06, 48.62], [5.88, 3.74, 47.78], [5.88, 2.06, 45.83], [0.71, 3.74, 44.89], [5.87, 3.75, 43.04], [0.72, 2.07, 42.14], [0.71, 3.78, 40.27], [5.88, 2.07, 39.44], [0.72, 2.01, 37.64], [2.46, 0.48, 36.54], [0.7, 8.77, 48.62], [5.89, 0.38, 47.78], [5.86, 8.77, 45.83], [0.72, 0.38, 44.89], [5.88, 0.39, 43.04], [0.7, 8.78, 42.14], [0.72, 0.37, 40.29], [5.85, 8.81, 39.33], [0.7, 8.88, 37.47], [2.35, 7.18, 36.65], [4.15, 5.41, 48.62], [2.43, 7.09, 47.78], [2.43, 5.42, 45.83], [4.14, 7.09, 44.89], [2.42, 7.1, 43.04], [4.15, 5.43, 42.14], [4.13, 7.1, 40.22], [2.43, 5.41, 39.31], [4.13, 5.43, 37.29], [5.84, 3.57, 36.73], [4.16, 2.06, 48.62], [2.44, 3.74, 47.78], [2.44, 2.06, 45.83], [4.15, 3.74, 44.89], [2.43, 3.75, 43.04], [4.16, 2.07, 42.14], [4.14, 3.77, 40.27], [2.43, 2.06, 39.44], [4.14, 2.01, 37.67], [5.87, 0.5, 36.53], [4.14, 8.77, 48.62], [2.45, 0.38, 47.78], [2.42, 8.77, 45.83], [4.16, 0.38, 44.89], [2.44, 0.39, 43.04], [4.14, 8.78, 42.14], [4.16, 0.37, 40.28], [2.41, 8.81, 39.33], [4.12, 8.83, 37.46], [5.92, 7.18, 36.7]], "relaxed_positions_A": [[1.08, 8.62, 7.38], [2.75, 7.13, 8.32], [1.45, 5.11, 8.75], [1.79, 0.87, 9.53], [6.26, 8.39, 9.0], [6.52, 6.11, 9.92], [2.9, 8.13, 10.57], [6.08, 1.9, 11.27], [3.47, 5.04, 11.4], [0.6, 8.01, 11.22], [3.86, 1.78, 12.11], [0.4, 3.76, 12.4], [0.67, 1.39, 13.25], [4.74, 8.78, 13.43], [5.68, 4.77, 13.85], [4.28, 2.82, 14.29], [2.55, 6.35, 14.33], [6.0, 1.32, 15.1], [0.82, 7.85, 15.14], [2.22, 9.81, 15.58], [1.32, 3.75, 16.0], [4.09, 6.43, 16.18], [3.8, 8.79, 17.06], [0.43, 6.8, 17.32], [4.18, 3.16, 18.09], [0.0, 0.0, 18.13], [2.67, 6.9, 18.18], [6.42, 3.27, 18.95], [3.05, 1.28, 19.21], [2.75, 3.64, 20.09], [5.53, 6.32, 20.27], [4.63, 0.26, 20.69], [6.02, 2.22, 21.13], [0.84, 8.75, 21.17], [4.3, 3.71, 21.94], [2.57, 7.25, 21.98], [1.17, 5.29, 22.42], [2.1, 1.28, 22.84], [6.18, 8.67, 23.02], [6.47, 6.31, 23.9], [2.96, 8.3, 24.16], [6.12, 1.87, 24.93], [3.42, 5.03, 24.98], [0.73, 8.2, 25.02], [3.88, 1.77, 25.79], [0.37, 3.76, 26.05], [0.67, 1.39, 26.93], [4.74, 8.78, 27.11], [5.68, 4.77, 27.53], [4.28, 2.82, 27.97], [2.55, 6.35, 28.01], [6.0, 1.32, 28.78], [0.82, 7.85, 28.83], [2.22, 9.81, 29.26], [1.29, 3.76, 29.67], [4.06, 6.4, 29.86], [3.78, 8.75, 30.77], [0.28, 6.81, 30.93], [4.66, 2.21, 32.58], [0.24, 9.95, 32.1], [2.5, 6.88, 31.75], [6.85, 3.2, 32.86], [5.6, 8.65, 34.68], [4.21, 2.18, 35.02], [4.66, 5.55, 33.63], [0.72, 7.06, 34.55], [2.65, 8.72, 34.59], [0.72, 2.24, 35.02], [0.77, 5.44, 48.68], [5.92, 7.12, 47.83], [5.92, 5.44, 45.89], [0.75, 7.12, 44.95], [5.91, 7.13, 43.1], [0.76, 5.45, 42.2], [0.75, 7.11, 40.29], [5.91, 5.44, 39.35], [0.78, 5.38, 37.46], [2.47, 3.63, 36.64], [0.78, 2.08, 48.68], [5.93, 3.76, 47.83], [5.93, 2.08, 45.89], [0.76, 3.76, 44.95], [5.92, 3.77, 43.1], [0.77, 2.09, 42.2], [0.77, 3.79, 40.32], [5.93, 2.09, 39.46], [0.78, 2.07, 37.66], [2.52, 0.53, 36.58], [0.76, 8.79, 48.68], [5.94, 0.4, 47.83], [5.91, 8.8, 45.89], [0.78, 0.41, 44.95], [5.93, 0.42, 43.1], [0.75, 8.81, 42.2], [0.78, 0.4, 40.33], [5.9, 8.82, 39.37], [0.76, 8.89, 37.54], [2.39, 7.17, 36.65], [4.2, 5.44, 48.68], [2.48, 7.12, 47.83], [2.48, 5.44, 45.89], [4.19, 7.12, 44.95], [2.47, 7.13, 43.1], [4.2, 5.45, 42.2], [4.19, 7.11, 40.28], [2.49, 5.44, 39.35], [4.19, 5.46, 37.34], [5.96, 3.63, 36.66], [4.22, 2.08, 48.68], [2.49, 3.76, 47.83], [2.49, 2.08, 45.89], [4.2, 3.76, 44.95], [2.48, 3.77, 43.1], [4.21, 2.09, 42.2], [4.2, 3.8, 40.32], [2.49, 2.09, 39.45], [4.21, 2.11, 37.67], [5.9, 0.55, 36.58], [4.19, 8.79, 48.68], [2.51, 0.4, 47.83], [2.47, 8.8, 45.89], [4.21, 0.41, 44.95], [2.49, 0.42, 43.1], [4.19, 8.81, 42.2], [4.22, 0.41, 40.33], [2.48, 8.82, 39.37], [4.18, 8.83, 37.5], [6.01, 7.16, 36.72]], "largest_force_eV_per_A": 0.055}, "notes_on_the_results": {"warnings": ["Ba₃As₁₄'s bare levels, and so the dipole, are those of its partly filled plane, and may be far from a real surface's. So may the line-up, where the crystals hardly bond.", "TaP has few states at its Fermi level, which its faces, strain or doping can therefore move, and it's calculated without spin–orbit coupling.", "The joined cell has rearranged, moving an atom of As in Ba₃As₁₄ by 5.0 Å, and another search could end elsewhere.", "The crystals have begun to react or mix, and the values include that. These atoms have lost at least half of their shortest bonds to their own crystal, and are bonded to the other: 2 As of Ba₃As₁₄ (from As to Ta).", "Alone, the slab of TaP has rearranged, moving an atom of Ta by 2.0 Å. Its bare levels are that slab's, and the work is measured against it.", "The new slab is one more start, and not a search of the face's reconstructions, and the second joined cell is one more placing. A lower joined cell would have a higher work, and could have another line-up and dipole. The comparison with measurements had each search's own bare slabs and joined cell, so it doesn't test a work that is found this way."]}, "run_times": ["structure search with the learned potential PET-MAD and D3 (128 atoms): 423 s on 16 vCPUs (AMD EPYC).", "r²SCAN+rVV10 potentials and edges of a bulk crystal in our DFT code (34 atoms): 16 s on 16 vCPUs (AMD EPYC).", "HSE06 band edges of a bulk crystal in our DFT code (34 atoms): 66 s on 60 vCPUs (Intel Xeon).", "r²SCAN+rVV10 relaxation of a slab in our DFT code, 3 runs (60 to 128 atoms): 46 to 365 s each on 16 vCPUs (AMD EPYC, Intel Xeon).", "r²SCAN+rVV10 single point of a slab in our DFT code (128 atoms): 1,388 s on 60 vCPUs (Intel Xeon).", "r²SCAN+rVV10 single point of a slab in our DFT code, 2 runs (60 to 68 atoms): 104 to 291 s each on 16 vCPUs (AMD EPYC).", "r²SCAN+rVV10 single point of a slab in our DFT code, 2 runs (128 atoms): 386 to 766 s each on 32 vCPUs (AMD EPYC, Intel Xeon).", "r²SCAN+rVV10 single point of a slab in our DFT code, 3 runs (60 to 68 atoms): 166 to 291 s each on 16 vCPUs (Intel Xeon).", "potentials and band edges of a bulk crystal in our DFT code, in r²SCAN+rVV10 (34 atoms): 10 s on 16 vCPUs (AMD EPYC).", "r²SCAN+rVV10 relaxation of a slab in our DFT code (60 atoms): 141 s on 8 vCPUs (Intel Xeon).", "search of a film's placings with the learned potential PET-MAD and D3 (128 atoms): 77 s on 16 vCPUs (AMD EPYC).", "r²SCAN+rVV10 relaxation of a slab in our DFT code (128 atoms): 1,141 s on 16 vCPUs (Intel Xeon).", "HSE06 band edges of Ba₃As₁₄, at listed points and over the zone, in our DFT code (34 atoms): 49 s on 16 vCPUs (AMD EPYC)."]}